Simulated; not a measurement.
{"series": "Pairs of an interstitial N with a defect on a site of Ga in wurtzite GaN, at the charge +2", "what_changes": "the partner", "about": "These values are gathered from the members' own records, and the series may have further members that aren't given here. A pair of members is compared in the methods that have both. The methods disagree on it if two put it in opposite orders, each by more than any stated margin, and it's otherwise too close to tell if one is within that margin. Signs are counted likewise. A percentage is null where the mean size is within the margin. Agreement between methods doesn't show that they're right.", "quantities": [{"quantity": "the relaxation volume with the Fermi level tied to the conduction band's edge, in Å³", "methods_and_checks": ["Plane-wave PAW DFT, from supercells' stresses, with each method on its own lattice. Against measurements, and as a share of their mean size, HSE06 missed the volumes of 12 dopants in Si, Ge, GaAs and diamond by 20% on average, the pressure shifts of 16 levels in Si, Ge, GaAs and InP by 19%, and the traceless dipoles of 6 defects in Si and diamond by 26%, with every clear sign right. Most of those levels' shifts are largely the band's own. No other host was checked, and so no oxide or nitride."], "members": [{"member": "Ge on a site of Ga", "note": "In the search this pair lay above its separated parts at every Fermi level, so it isn't bound, and would last only while they can't move."}, {"member": "Si on a site of Ga", "note": "In the search this pair lay above its separated parts at every Fermi level, so it isn't bound, and would last only while they can't move.", "HSE06": 21.3, "DD-r²SCAN": 20.9, "r²SCAN": 20.8}, {"member": "Sn on a site of Ga", "note": "In the search this pair lay above its separated parts at every Fermi level, so it isn't bound, and would last only while they can't move.", "HSE06": 32.2, "DD-r²SCAN": 31.7, "r²SCAN": 32.0}]}]}